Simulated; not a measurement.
{"series": "Adsorption of the secondary amines on bare monoclinic HfO₂(-111)", "what_changes": "the alkyl groups", "about": "These values are gathered from the members' own records, and the series may have further members that aren't given here. A pair of members is compared in the methods that have both. The methods disagree on it if two put it in opposite orders, each by more than any stated margin, and it's otherwise too close to tell if one is within that margin. Signs are counted likewise. A percentage is null where the mean size is within the margin. Agreement between methods doesn't show that they're right.", "quantities": [{"quantity": "adsorption energy, in eV", "methods_and_checks": ["Plane-wave PAW DFT, with one adsorbate in a periodic slab's cell. A learned potential proposed the poses, r²SCAN+rVV10 relaxed the best, and the other functionals took its lowest structure, which they relaxed again on metals and left as it was elsewhere, so another form may be lower in them. Each value is for the lowest structure found in which the adsorbate stays whole, counted from the clean slab and the free adsorbate, and is negative for binding. A member that reacted in every start, or in effect in its lowest structure, is missing. Reactions weren't searched for and no barrier was calculated, so a member with no remark on a lower product may be only metastable too. Members can also differ in their cell, as each one's coverage shows, and unlike surfaces in their slab's thickness and in how fully they're ended."], "members": [{"member": "HNMe2", "note": "0.8 per nm²; N bonded to the surface's Hf at 2.37 Å", "r²SCAN+rVV10": -1.68, "rev-vdW-DF2": -1.5, "RPBE-D3": -1.46, "HSE06-D3": -1.67, "ωB97M-V": -1.74}, {"member": "HNEtMe", "note": "0.8 per nm²; N bonded to the surface's Hf at 2.40 Å", "r²SCAN+rVV10": -1.69, "rev-vdW-DF2": -1.48, "RPBE-D3": -1.48, "HSE06-D3": -1.69, "ωB97M-V": -1.77}, {"member": "HNEt2", "note": "0.8 per nm²; N bonded to the surface's Hf at 2.36 Å", "r²SCAN+rVV10": -1.67, "rev-vdW-DF2": -1.46, "RPBE-D3": -1.45, "HSE06-D3": -1.69, "ωB97M-V": -1.75}], "agreement": {"margin": 0.05, "all methods": {"on_each_member's_sign": {"agree": 3, "disagree": 0}, "on_each_pair's_order": {"agree": 0, "disagree": 0, "too_close_to_tell": 3}}, "rev-vdW-DF2 against r²SCAN+rVV10": {"on_each_member's_sign": {"agree": 3, "disagree": 0}, "on_each_pair's_order": {"agree": 0, "disagree": 0, "too_close_to_tell": 3}, "mean_difference": 0.2, "mean_absolute_difference_as_percent_of_the_mean_size": 11.9, "mean_absolute_difference_in_changes_between_members_as_percent_of_their_mean_size": null}, "RPBE-D3 against r²SCAN+rVV10": {"on_each_member's_sign": {"agree": 3, "disagree": 0}, "on_each_pair's_order": {"agree": 0, "disagree": 0, "too_close_to_tell": 3}, "mean_difference": 0.217, "mean_absolute_difference_as_percent_of_the_mean_size": 12.9, "mean_absolute_difference_in_changes_between_members_as_percent_of_their_mean_size": null}, "HSE06-D3 against r²SCAN+rVV10": {"on_each_member's_sign": {"agree": 3, "disagree": 0}, "on_each_pair's_order": {"agree": 0, "disagree": 0, "too_close_to_tell": 3}, "mean_difference": -0.00333, "mean_absolute_difference_as_percent_of_the_mean_size": 0.6, "mean_absolute_difference_in_changes_between_members_as_percent_of_their_mean_size": null}, "ωB97M-V against r²SCAN+rVV10": {"on_each_member's_sign": {"agree": 3, "disagree": 0}, "on_each_pair's_order": {"agree": 0, "disagree": 0, "too_close_to_tell": 3}, "mean_difference": -0.0733, "mean_absolute_difference_as_percent_of_the_mean_size": 4.4, "mean_absolute_difference_in_changes_between_members_as_percent_of_their_mean_size": null}}}]}